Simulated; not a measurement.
{"formula": "Ba3LaInO6", "space_group": "R-3c", "property": "surface energy and band edges", "of": {"face": "(1 0 -1 1)", "terminations": ["O, with In at 0.32 Å beneath it as cut", "O, with Ba at 0.17 Å beneath it as cut"]}, "method": {"name": "r²SCAN on a slab", "program": "dft"}, "notes": ["The cut breaks 18.7 Ba–O (2.69 to 2.97 Å), 3.7 In–O (2.22 Å) and 1.9 La–O (2.44 Å) bonds per nm², for the two new faces together.", "The slab's two sides differ, so its energy and stress are their means, and any pair of numbers is in the order of the terminations.", "The slab is bare and stoichiometric. A learned potential (PET-OMat) chose its cut.", "The remaining notes are on the crystal's structure and ground state.", "The gap in r²SCAN is typically 20 to 30% too narrow, by our tests."], "caution": "Some of these results are doubtful; see the notes after them.", "values": {"mean_surface_energy_J_per_m2": null, "ionisation_energy_eV": null, "electron_affinity_eV": null}, "structure": {"cell": {"a": 10.523, "c": 12.231}, "sites": [["Ba", "18e", 0.3638, 0, 0.25], ["La", "6a", 0, 0, 0.25], ["In", "6b", 0, 0, 0], ["O", "36f", 0.0207, 0.1761, 0.3883]], "relaxed_in": "r²SCAN", "starting_structure": "a guess, made by putting other elements into another crystal's structure, and relaxing or resizing it with learned potentials", "slab": {"atoms": 66, "thickness_A": 21.9, "surface_cell": {"a": 7.32, "b": 7.32, "gamma": 92.0}}}, "ground_state": {"method": "r²SCAN", "program": "dft", "energy_above_hull_meV_per_atom": 0, "magnetic_order": "none"}, "notes_on_the_results": {"notes": ["As cut, the slab has an electric field inside, from a polar cut or from charge that passes between its sides, and it wasn't relaxed. Another termination of this face needn't have one. Such a field tilts a slab's levels, and makes its energy depend on its thickness. So its figures are unreliable, and none is given as a value."], "on_the_method": {"known_error": "None applies, since it gives no value."}}, "run_times": {"this_property": ["The learned potential PET-OMat, first guess at the structure, which DFT may not use (22 atoms): 9 s on 4 vCPUs (AMD EPYC).", "The learned potential PET-OMat, screening and relaxations of candidate slabs, 4 runs (at most 128 atoms): from 51 s (1 face) to 4.9 min (12 faces) on 16 vCPUs, summing to 8.8 min.", "r²SCAN relaxation in a fixed cell, 6 runs (cell with vacuum): from 20 s (44 atoms, 6 k-points, 4 steps) to 2.8 min (132 atoms, 4 k-points, 7 steps) on 16 vCPUs, summing to 8.9 min.", "r²SCAN single point, 19 runs: from 18 s (44 atoms, 16 k-points) to 14 min (110 atoms, 36 k-points, cell with vacuum) on 16 vCPUs, summing to 57 min.", "r²SCAN single point, 5 runs: from 15 s (22 atoms, 24 k-points) to 40 s (44 atoms, 4 k-points, cell with vacuum) on 4 vCPUs (Intel Xeon), summing to 2.0 min.", "r²SCAN single point with band energies, 3 runs (cell with vacuum): from 56 s (66 atoms, 6 k-points, bands at 17 k-points) to 5.3 min (132 atoms, 4 k-points, bands at 12 k-points) on 16 vCPUs (Intel Xeon), summing to 10 min.", "r²SCAN single point with band energies (22 atoms, 3×3×3 k-mesh, bands at 1 k-point): 15 s on 4 vCPUs (Intel Xeon).", "HSE06 single point with band energies (22 atoms, 3×3×3 k-mesh, bands at 1 k-point): 40 s on 16 vCPUs (Intel Xeon).", "HSE06 single point, 3 runs (cell with vacuum): from 72 s (44 atoms, 4 k-points) to 5.3 min (88 atoms, 4 k-points) on 16 vCPUs (Intel Xeon), summing to 9.8 min.", "Together these used 26 vCPU-hours.", "These runs were for 7 cuts of its faces together."]}}